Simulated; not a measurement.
{"material": "I-42d CuInTe₂(110) on Fm-3m PbTe(110)", "family": "junctions of semiconductors and insulators", "design": {"substrate": "PbTe", "film": "CuInTe2", "fit": 1}, "method": "One abrupt interface between two stoichiometric slabs in vacuum, at 0 K, with the film strained to the substrate. Indices are on the axes of each space group's standard setting. Each crystal was relaxed beforehand in r²SCAN+rVV10 in VASP. The learned potential PET-MAD ranked its faces and endings, and with D3 chose the arrangement, and but for magnetic metals and some other magnets set the film's thinning and inner displacements and each slab's far face, which DFT holds as they are. r²SCAN+rVV10 in our DFT code (PAW, 480 eV, dipole correction) relaxed up to 6 Å on each side of the interface, and the same atoms of each slab alone, for up to three pairs of endings. The values are those of the pair with the highest work of separation less the cost of its two cuts, which is the potential's less what the bare slabs gain in DFT. Band edges are those of the unstrained bulk crystals in HSE06, plus any spin–orbit shift, lined up by the atoms' potentials in each slab's middle, and followed to the interface along any field there. The spin–orbit shifts of PbTe are HSE06's own, on that build. They're how far the whole zone's edges move, against the mean potential, when the coupling is turned on. The spin–orbit shifts of CuInTe₂ are from r²SCAN in VASP.", "check_against_measurements": {"summary": "The valence offsets were compared with published measurements on 103 pairs, whatever face was measured, and the conduction offsets on 40, many of them derived from measured gaps. They were 0.91 and 0.93 eV off (root mean square). Half of the valence offsets were within 0.38 eV, but 19 missed by over 1 eV, and the worst by 3.9 eV. Sorted afterwards, those with a face that is said to be made neutral by a partly filled plane, or with a warning of a field, did no better than predicting no change, and those with a gap of over 6 eV were about 1.2 eV off. The work and the dipole are unchecked. About a fifth of the library was added after this comparison: most of its magnets, ordered alloys and semimetals, every crystal of over 24 atoms, and those with Pr, Nd or a noble gas.", "properties": {"valence offset": {"bar": "missed, with a mean error in a change of 0.92 eV, against a bar of 0.35 and 1.76 for predicting no change", "least_change_taken_as_resolved": "0.95 eV"}, "conduction offset": {"bar": "missed, with a mean error in a change of 0.70 eV, against a bar of 0.35 and 1.42 for predicting no change", "least_change_taken_as_resolved": "0.95 eV"}}}, "known_limit": "Our DFT code often warns that a k-mesh, which is shifted off Γ, lacks the crystal's symmetry. For 107 bulk crystals with that warning, the HSE06 gaps were within 0.1 eV of VASP's. Its effect on the slabs is untested.", "warnings": ["Nothing tests how far the two crystals would react in time, or whether this interface could be grown. Other faces, endings or oxygen contents can give very different values."], "caution": "Some of these results are doubtful; see the notes after them.", "substrate": {"formula": "PbTe", "space_group": "Fm-3m", "lattice_lengths_A": [6.508, 6.508, 6.508], "face": "(110)", "cells_in_the_ending": 1, "outer_planes_before_relaxing": "PbTe, PbTe at 2.3 Å", "on_the_relaxed_bare_face": "each element's outermost atom lies at a depth of 0.0 Å for Te and 0.2 Å for Pb", "hse06_gap_eV": 0.2, "r2scan_rvv10_gap_without_spin_orbit_coupling_eV": 1.03, "spin_orbit_coupling_included": true, "bare_ionisation_energy_eV": 4.74, "bare_electron_affinity_eV": 4.54}, "film": {"formula": "CuInTe2", "space_group": "I-42d", "lattice_lengths_A": [6.209, 6.209, 12.407], "face": "(110)", "cells_in_the_ending": 1, "outer_planes_before_relaxing": "CuInTe, Te at 0.3 Å, CuInTe at 2.3 Å, Te at 2.5 Å", "on_the_relaxed_bare_face": "each element's outermost atom lies at a depth of 0.0 Å for Te, 0.8 Å for Cu and 0.8 Å for In", "note": "The lattice lengths are the unstrained crystal's, and the bare levels the strained film's.", "hse06_gap_eV": 0.83, "r2scan_rvv10_gap_without_spin_orbit_coupling_eV": 0.46, "spin_orbit_coupling_included": true, "bare_ionisation_energy_eV": 5.03, "bare_electron_affinity_eV": 4.2}, "fit": "1 cell of CuInTe₂(110) on 2 of PbTe(110), with [1-1-1] along [1-1-2], in 59.9 Å² and 84 atoms; the film is strained by +4.9% and +4.8% in the plane and −3.4% along its normal", "values": {"valence_offset_eV": 0.14, "conduction_offset_eV": 0.77, "work_of_separation_J_per_m2": 0.73, "shortest_distance_across_A": 2.65, "interface_dipole_eV": 0.43, "alignment": "between types I and II, as the two valence edges are nearly level"}, "standard_errors": {}, "definitions": {"valence_offset_eV": "The film's valence edge less the substrate's.", "conduction_offset_eV": "The film's conduction edge less the substrate's.", "work_of_separation_J_per_m2": "The energy to part the interface into two relaxed slabs, with the film still strained.", "shortest_distance_across_A": "The shortest distance between an atom of the substrate and one of the film.", "interface_dipole_eV": "How far joining raises the film's levels against the substrate's, from where a common vacuum level puts them."}, "search": ["the learned potential PET-MAD, with D3's dispersion, relaxed 32 placings, and has a work of separation of 0.73 J/m² for this one", "PbTe ends, before relaxing and in one cell of its face, in PbTe, PbTe at 2.3 Å", "CuInTe₂ ends, before relaxing and in one cell of its face, in CuInTe, Te at 0.3 Å, CuInTe at 2.3 Å, Te at 2.5 Å"], "other_endings": [], "bonding": "shortest distance across 2.65 Å (Cu–Te, the film's atom first); contacts within 1.17 times their covalent radii and 0.7 Å of both atoms' shortest: Cu–Te 1.7 per nm² at 2.65 Å, In–Te 1.7 per nm² at 2.81 Å, Cu–Pb 1.7 per nm² at 3.22 Å", "structure": {"cell_A": [[4.602, 6.508, 0.0], [-4.602, 6.508, 0.0], [0.0, 0.0, 57.6]], "symbols": "Pb Te Pb Te Pb Te Pb Te Pb Te Pb Te Pb Te Pb Te Pb Te Pb Te Pb Te Pb Te Pb Te Pb Te Pb Te Pb Te Pb Te Pb Te Pb Te Pb Te Te Cu In Te Te Cu In Te Te Cu In Te Te Cu In Te Te Cu In Te Te Cu In Te Te Cu In Te Te Cu In Te Te Cu In Te Te Cu In Te Te Cu In Te", "substrate_atoms": 40, "positions_from_the_learned_potential_A": [[2.3, 3.42, 6.79], [2.3, 6.44, 6.61], [-0.0, 13.01, 8.72], [-0.0, 3.23, 8.84], [-2.3, 9.76, 11.26], [2.3, 6.51, 11.26], [0.0, 6.51, 13.56], [0.0, 3.25, 13.56], [-2.3, 9.76, 15.86], [-2.3, 6.51, 15.86], [0.0, 0.0, 18.16], [0.0, 3.25, 18.16], [-2.3, 9.76, 20.46], [2.3, 6.51, 20.46], [0.0, 0.0, 22.76], [-0.0, 3.25, 22.76], [2.23, 3.3, 25.18], [-2.31, 6.49, 25.06], [0.07, 0.14, 27.28], [-0.01, 3.18, 27.4], [-2.3, 3.42, 6.79], [-2.3, 6.44, 6.61], [-0.0, 6.51, 8.72], [-0.0, 9.74, 8.84], [-2.3, 3.25, 11.26], [-2.3, 6.51, 11.26], [0.0, 13.02, 13.56], [0.0, 9.76, 13.56], [2.3, 9.76, 15.86], [2.3, 6.51, 15.86], [0.0, 6.51, 18.16], [-0.0, 9.76, 18.16], [2.3, 9.76, 20.46], [-2.3, 6.51, 20.46], [0.0, 6.51, 22.76], [0.0, 9.76, 22.76], [-2.24, 3.26, 25.19], [2.31, 6.49, 25.08], [-0.04, 6.46, 27.31], [-0.01, 9.63, 27.31], [2.4, 5.9, 50.94], [0.03, 11.29, 50.2], [-0.13, 4.87, 50.13], [-2.48, 6.0, 50.99], [-0.15, 9.1, 48.9], [-2.23, 7.45, 48.87], [2.32, 7.66, 48.75], [0.21, 2.54, 48.61], [-2.18, 5.89, 46.77], [-0.01, 4.35, 46.71], [-0.04, 10.87, 46.67], [2.13, 5.91, 46.51], [-0.16, 2.66, 44.67], [2.28, 7.62, 44.53], [-2.32, 7.63, 44.53], [0.13, 9.18, 44.39], [2.43, 5.92, 42.55], [-0.02, 10.87, 42.4], [-0.02, 4.38, 42.41], [-2.47, 5.91, 42.27], [-0.16, 9.16, 40.43], [-2.32, 7.62, 40.29], [2.29, 7.63, 40.29], [0.13, 2.67, 40.15], [-2.17, 5.92, 38.31], [-0.02, 4.36, 38.16], [-0.02, 10.89, 38.17], [2.13, 5.91, 38.03], [-0.16, 2.66, 36.19], [2.28, 7.62, 36.05], [-2.32, 7.63, 36.04], [0.13, 9.18, 35.9], [2.45, 5.9, 34.09], [-0.0, 10.88, 33.94], [-0.01, 4.39, 33.94], [-2.46, 5.92, 33.78], [-0.16, 9.09, 32.02], [-2.36, 7.63, 31.81], [2.32, 7.66, 31.87], [0.13, 2.7, 31.65], [-2.24, 6.06, 29.75], [-0.09, 4.47, 29.75], [0.11, 10.83, 29.87], [2.24, 5.88, 29.68]], "relaxed_positions_A": [[2.3, 3.42, 6.79], [2.3, 6.44, 6.61], [-0.0, 13.01, 8.72], [-0.0, 3.23, 8.84], [-2.3, 9.76, 11.26], [2.3, 6.51, 11.26], [0.0, 6.51, 13.56], [0.0, 3.25, 13.56], [-2.3, 9.76, 15.86], [-2.3, 6.51, 15.86], [0.0, 0.0, 18.16], [0.0, 3.25, 18.16], [-2.3, 9.76, 20.46], [2.3, 6.51, 20.46], [0.0, 0.0, 22.76], [0.0, 3.25, 22.76], [2.23, 3.32, 25.13], [-2.31, 6.51, 25.07], [0.05, 0.15, 27.25], [-0.01, 3.25, 27.37], [-2.3, 3.42, 6.79], [-2.3, 6.44, 6.61], [-0.0, 6.51, 8.72], [-0.0, 9.74, 8.84], [-2.3, 3.25, 11.26], [-2.3, 6.51, 11.26], [0.0, 13.02, 13.56], [0.0, 9.76, 13.56], [2.3, 9.76, 15.86], [2.3, 6.51, 15.86], [0.0, 6.51, 18.16], [0.0, 9.76, 18.16], [2.3, 9.76, 20.46], [-2.3, 6.51, 20.46], [0.0, 6.51, 22.76], [0.0, 9.76, 22.76], [-2.24, 3.29, 25.15], [2.31, 6.51, 25.09], [-0.06, 6.49, 27.27], [-0.0, 9.7, 27.29], [2.41, 5.89, 50.94], [0.04, 11.28, 50.21], [-0.12, 4.86, 50.14], [-2.47, 6.0, 50.99], [-0.14, 9.1, 48.91], [-2.22, 7.44, 48.87], [2.33, 7.66, 48.75], [0.22, 2.54, 48.62], [-2.17, 5.88, 46.78], [0.0, 4.34, 46.72], [-0.03, 10.87, 46.67], [2.14, 5.91, 46.52], [-0.15, 2.65, 44.68], [2.29, 7.61, 44.54], [-2.31, 7.63, 44.54], [0.14, 9.17, 44.4], [2.44, 5.92, 42.56], [-0.01, 10.86, 42.41], [-0.01, 4.37, 42.42], [-2.46, 5.91, 42.28], [-0.15, 9.16, 40.44], [-2.31, 7.61, 40.3], [2.3, 7.63, 40.29], [0.14, 2.66, 40.15], [-2.16, 5.92, 38.32], [-0.01, 4.36, 38.17], [-0.01, 10.88, 38.18], [2.14, 5.91, 38.03], [-0.15, 2.65, 36.2], [2.29, 7.61, 36.06], [-2.31, 7.63, 36.05], [0.14, 9.17, 35.91], [2.45, 5.9, 34.09], [0.0, 10.87, 33.94], [-0.01, 4.37, 33.92], [-2.46, 5.92, 33.78], [-0.15, 9.09, 32.03], [-2.34, 7.61, 31.8], [2.33, 7.63, 31.84], [0.14, 2.67, 31.64], [-2.22, 6.02, 29.76], [-0.09, 4.43, 29.74], [0.12, 10.81, 29.86], [2.24, 5.83, 29.68]], "largest_force_eV_per_A": 0.044}, "notes_on_the_results": {"warnings": ["Spin–orbit coupling may close or invert PbTe's gap, so its edges may be out by a few tenths of an eV.", "In the slab of CuInTe₂, the elements' potentials have shifted from the bulk's by amounts that differ by 0.28 eV, and their mean places its edges.", "The comparison with measurements had no search of the whole zone, and took every spin–orbit shift from r²SCAN, so it doesn't test how the edges of PbTe are found here."]}, "run_times": ["structure search with the learned potential PET-MAD and D3 (84 atoms): 140 s on 16 vCPUs (AMD EPYC).", "r²SCAN+rVV10 potentials and edges of a bulk crystal in our DFT code, 2 runs (2 to 8 atoms): 7 to 8 s each on 16 vCPUs (AMD EPYC, Intel Xeon).", "HSE06 band edges of a bulk crystal in our DFT code, 2 runs (2 to 8 atoms): 7 to 14 s each on 16 vCPUs (AMD EPYC).", "r²SCAN+rVV10 relaxation of a slab in our DFT code, 3 runs (40 to 84 atoms): 44 to 150 s each on 16 vCPUs (AMD EPYC, Intel Xeon).", "r²SCAN+rVV10 single point of a slab in our DFT code, 3 runs (40 to 84 atoms): 49 to 193 s each on 16 vCPUs (AMD EPYC).", "HSE06 band edges of PbTe, at listed points and over the zone, in our DFT code (2 atoms): 8 s on 16 vCPUs (AMD EPYC).", "HSE06 band edges of PbTe over the zone, without and with spin–orbit coupling, each started from r²SCAN, in our DFT code (2 atoms): 23 s on 16 vCPUs (Intel Xeon).", "HSE06 band edges of CuInTe₂, at listed points and over the zone, in our DFT code (8 atoms): 18 s on 16 vCPUs (AMD EPYC)."]}